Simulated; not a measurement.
{"material": "Fd-3m La₂Hf₂O₇(110) on Pm-3m PbTiO₃(110)", "family": "junctions of semiconductors and insulators", "design": {"substrate": "PbTiO3 Pm-3m", "film": "La2Hf2O7", "fit": 1}, "method": "One abrupt interface between two stoichiometric slabs in vacuum, at 0 K, with the film strained to the substrate. Indices are on the axes of each space group's standard setting. Each crystal was relaxed beforehand in r²SCAN+rVV10 in VASP. The learned potential PET-MAD ranked its faces and endings, and with D3 chose the arrangement, and but for magnetic metals and some other magnets set the film's thinning and inner displacements and each slab's far face, which DFT holds as they are. r²SCAN+rVV10 in our DFT code (PAW, 480 eV, dipole correction) relaxed up to 6 Å on each side of the interface, and the same atoms of each slab alone, for up to three pairs of endings. The values are those of the pair with the highest work of separation less the cost of its two cuts, which is the potential's less what the bare slabs gain in DFT. Band edges are those of the unstrained bulk crystals in HSE06, plus any spin–orbit shift from r²SCAN in VASP, lined up by the atoms' potentials in each slab's middle, and followed to the interface along any field there.", "check_against_measurements": {"summary": "The valence offsets were compared with published measurements on 103 pairs, whatever face was measured, and the conduction offsets on 40, many of them derived from measured gaps. They were 0.91 and 0.93 eV off (root mean square). Half of the valence offsets were within 0.38 eV, but 19 missed by over 1 eV, and the worst by 3.9 eV. Sorted afterwards, those with a face that is said to be made neutral by a partly filled plane, or with a warning of a field, did no better than predicting no change, and those with a gap of over 6 eV were about 1.2 eV off. The work and the dipole are unchecked. About a fifth of the library was added after this comparison: most of its magnets, ordered alloys and semimetals, every crystal of over 24 atoms, and those with Pr, Nd or a noble gas.", "properties": {"valence offset": {"bar": "missed, with a mean error in a change of 0.92 eV, against a bar of 0.35 and 1.76 for predicting no change", "least_change_taken_as_resolved": "0.95 eV"}, "conduction offset": {"bar": "missed, with a mean error in a change of 0.70 eV, against a bar of 0.35 and 1.42 for predicting no change", "least_change_taken_as_resolved": "0.95 eV"}}}, "known_limit": "Our DFT code often warns that a k-mesh, which is shifted off Γ, lacks the crystal's symmetry. For 107 bulk crystals with that warning, the HSE06 gaps were within 0.1 eV of VASP's. Its effect on the slabs is untested.", "warnings": ["Nothing tests how far the two crystals would react in time, or whether this interface could be grown. Other faces, endings or oxygen contents can give very different values."], "caution": "Some of these results are doubtful; see the notes after them.", "substrate": {"formula": "PbTiO3", "space_group": "Pm-3m", "lattice_lengths_A": [3.93, 3.93, 3.93], "face": "(110)", "cells_in_the_ending": 1, "outer_planes_before_relaxing": "O, PbTiO at 1.4 Å, O₂ at 2.8 Å (the cut goes through a plane of O₂, and leaves it partly filled, with O)", "on_the_relaxed_bare_face": "each element's outermost atom lies at a depth of 0.0 Å for Pb, 0.6 Å for O and 2.1 Å for Ti", "hse06_gap_eV": 2.71, "r2scan_rvv10_gap_without_spin_orbit_coupling_eV": 1.91, "spin_orbit_coupling_included": true, "bare_ionisation_energy_eV": 5.65, "bare_electron_affinity_eV": 2.94}, "film": {"formula": "La2Hf2O7", "space_group": "Fd-3m", "lattice_lengths_A": [10.736, 10.736, 10.736], "face": "(110)", "cells_in_the_ending": 1, "outer_planes_before_relaxing": "O₂, LaHf at 0.3 Å, O₂ at 0.7 Å, La₂Hf₂O₆ at 2.2 Å (the cut goes through a plane of O₄, and leaves it partly filled, with O₂)", "on_the_relaxed_bare_face": "each element's outermost atom lies at a depth of 0.0 Å for O, 0.2 Å for La and 0.3 Å for Hf", "note": "The lattice lengths are the unstrained crystal's, and the bare levels the strained film's.", "hse06_gap_eV": 5.9, "r2scan_rvv10_gap_without_spin_orbit_coupling_eV": 4.76, "spin_orbit_coupling_included": true, "bare_ionisation_energy_eV": 6.74, "bare_electron_affinity_eV": 0.83}, "fit": "1 cell of La₂Hf₂O₇(110) on 4 of PbTiO₃(110), with [1-10] along [001], in 87.4 Å² and 250 atoms; the film is strained by +3.5% and +3.5% in the plane and −2.2% along its normal", "values": {"valence_offset_eV": -0.68, "conduction_offset_eV": 2.52, "work_of_separation_J_per_m2": 0.98, "shortest_distance_across_A": 2.08, "interface_dipole_eV": 0.41, "alignment": "straddling (type I), with the lower conduction edge in PbTiO₃ and the higher valence edge in PbTiO₃"}, "standard_errors": {}, "definitions": {"valence_offset_eV": "The film's valence edge less the substrate's.", "conduction_offset_eV": "The film's conduction edge less the substrate's.", "work_of_separation_J_per_m2": "The energy to part the interface into two relaxed slabs, with the film still strained.", "shortest_distance_across_A": "The shortest distance between an atom of the substrate and one of the film.", "interface_dipole_eV": "How far joining raises the film's levels against the substrate's, from where a common vacuum level puts them."}, "search": ["the learned potential PET-MAD, with D3's dispersion, relaxed 32 placings, and has a work of separation of 0.97 J/m² for this one", "PbTiO₃ ends, before relaxing and in one cell of its face, in O, PbTiO at 1.4 Å, O₂ at 2.8 Å (the cut goes through a plane of O₂, and leaves it partly filled, with O)", "La₂Hf₂O₇ ends, before relaxing and in one cell of its face, in O₂, LaHf at 0.3 Å, O₂ at 0.7 Å, La₂Hf₂O₆ at 2.2 Å (the cut goes through a plane of O₄, and leaves it partly filled, with O₂)"], "other_endings": [], "bonding": "shortest distance across 2.08 Å (Hf–O, the film's atom first); contacts within 1.17 times their covalent radii and 0.7 Å of both atoms' shortest: Hf–O 1.1 per nm² at 2.08 Å, O–Pb 2.3 per nm² at 2.22 Å, La–O 1.1 per nm² at 2.29 Å", "structure": {"cell_A": [[7.859, 0.0, 0.0], [0.0, 11.115, 0.0], [0.0, 0.0, 53.76]], "symbols": "O Pb Ti O O O Pb Ti O O O Pb Ti O O O Pb Ti O O O Pb Ti O O O Pb Ti O O O Pb Ti O O O Pb Ti O O O Pb Ti O O O Pb Ti O O O Pb Ti O O O Pb Ti O O O Pb Ti O O O Pb Ti O O O Pb Ti O O O Pb Ti O O O Pb Ti O O O Pb Ti O O O Pb Ti O O O Pb Ti O O O Pb Ti O O O Pb Ti O O O Pb Ti O O O Pb Ti O O O Pb Ti O O O Pb Ti O O O Pb Ti O O O Pb Ti O O O O La Hf O O La La Hf Hf O O O O O O O O O O La La Hf Hf O O O O La La Hf Hf O O O O O O O O O O La La Hf Hf O O O O La La Hf Hf O O O O O O O O O O La La Hf Hf O O O O La La Hf Hf O O O O O O O O O O La La Hf Hf O O O O La La Hf Hf O O O O O O O O La Hf O O", "substrate_atoms": 140, "positions_from_the_learned_potential_A": [[1.98, 3.83, 6.7], [0.02, 10.51, 7.16], [1.98, 2.84, 8.33], [0.01, 2.86, 8.15], [1.97, 1.23, 9.31], [1.96, 4.08, 9.6], [0.04, 3.03, 11.02], [2.05, 0.15, 10.81], [7.85, 11.07, 10.95], [1.96, 4.17, 12.27], [1.96, 1.39, 12.27], [0.0, 0.0, 13.66], [1.96, 2.78, 13.66], [0.0, 2.78, 13.66], [1.96, 1.39, 15.04], [1.96, 4.17, 15.04], [0.0, 2.78, 16.43], [1.96, 0.0, 16.43], [0.0, 0.0, 16.43], [1.96, 4.17, 17.82], [1.96, 1.39, 17.82], [0.0, 0.0, 19.21], [1.96, 2.78, 19.21], [0.0, 2.78, 19.21], [1.98, 1.38, 20.67], [1.99, 4.14, 20.58], [7.79, 2.96, 21.93], [1.93, 0.0, 22.0], [0.03, 11.11, 22.14], [1.98, 4.09, 23.26], [1.98, 1.17, 23.67], [7.84, 0.18, 24.57], [1.94, 2.99, 24.69], [0.0, 2.6, 24.77], [2.0, 3.96, 26.17], [1.98, 9.39, 6.7], [0.02, 4.95, 7.16], [1.98, 8.39, 8.33], [0.01, 8.41, 8.15], [1.97, 6.78, 9.31], [1.96, 9.64, 9.6], [0.04, 8.59, 11.02], [2.05, 5.71, 10.81], [7.85, 5.51, 10.95], [1.96, 9.73, 12.27], [1.96, 6.95, 12.27], [0.0, 5.56, 13.66], [1.96, 8.34, 13.66], [0.0, 8.34, 13.66], [1.96, 6.95, 15.04], [1.96, 9.73, 15.04], [0.0, 8.34, 16.43], [1.96, 5.56, 16.43], [0.0, 5.56, 16.43], [1.96, 9.73, 17.82], [1.96, 6.95, 17.82], [0.0, 5.56, 19.21], [1.96, 8.34, 19.21], [0.0, 8.34, 19.21], [1.99, 6.95, 20.6], [2.0, 9.76, 20.62], [7.75, 8.4, 22.07], [1.86, 5.6, 21.98], [0.03, 5.49, 21.88], [2.04, 9.67, 23.37], [2.01, 6.86, 23.38], [7.84, 5.53, 25.95], [1.87, 8.17, 24.63], [0.04, 8.41, 24.62], [1.99, 7.43, 26.3], [5.91, 3.83, 6.7], [3.95, 10.51, 7.16], [5.91, 2.84, 8.33], [3.94, 2.86, 8.15], [5.9, 1.23, 9.31], [5.89, 4.08, 9.6], [3.97, 3.03, 11.02], [5.98, 0.15, 10.81], [3.92, 11.07, 10.95], [5.89, 4.17, 12.27], [5.89, 1.39, 12.27], [3.93, 0.0, 13.66], [5.89, 2.78, 13.66], [3.93, 2.78, 13.66], [5.89, 1.39, 15.04], [5.89, 4.17, 15.04], [3.93, 2.78, 16.43], [5.89, 0.0, 16.43], [3.93, 0.0, 16.43], [5.89, 4.17, 17.82], [5.89, 1.39, 17.82], [3.93, 0.0, 19.21], [5.89, 2.78, 19.21], [3.93, 2.78, 19.21], [5.92, 1.38, 20.66], [5.93, 4.14, 20.58], [3.87, 2.97, 21.94], [5.86, 11.11, 22.0], [3.96, 0.01, 22.14], [5.92, 4.1, 23.26], [5.92, 1.19, 23.65], [3.92, 0.2, 24.57], [5.88, 3.02, 24.7], [3.95, 2.6, 24.74], [5.9, 4.03, 26.16], [5.91, 9.39, 6.7], [3.95, 4.95, 7.16], [5.91, 8.39, 8.33], [3.94, 8.41, 8.15], [5.9, 6.78, 9.31], [5.89, 9.64, 9.6], [3.97, 8.59, 11.02], [5.98, 5.71, 10.81], [3.92, 5.51, 10.95], [5.89, 9.73, 12.27], [5.89, 6.95, 12.27], [3.93, 5.56, 13.66], [5.89, 8.34, 13.66], [3.93, 8.34, 13.66], [5.89, 6.95, 15.04], [5.89, 9.73, 15.04], [3.93, 8.34, 16.43], [5.89, 5.56, 16.43], [3.93, 5.56, 16.43], [5.89, 9.73, 17.82], [5.89, 6.95, 17.82], [3.93, 5.56, 19.21], [5.89, 8.34, 19.21], [3.93, 8.34, 19.21], [5.91, 6.93, 20.57], [5.92, 9.76, 20.62], [3.8, 8.39, 22.05], [5.79, 5.6, 21.95], [3.96, 5.48, 21.87], [5.96, 9.69, 23.37], [5.92, 6.88, 23.31], [3.86, 5.5, 25.95], [5.8, 8.15, 24.59], [3.97, 8.41, 24.66], [5.98, 7.31, 26.2], [0.17, 6.16, 47.04], [3.49, 5.95, 47.06], [6.18, 7.54, 46.82], [1.97, 7.2, 46.72], [3.37, 8.74, 46.48], [0.36, 8.77, 46.49], [3.89, 4.63, 45.14], [7.77, 4.54, 45.03], [3.82, 9.91, 44.91], [0.06, 9.96, 44.87], [5.89, 6.16, 45.06], [1.92, 3.4, 44.92], [1.94, 10.77, 44.85], [5.87, 9.33, 45.12], [1.93, 6.5, 44.93], [5.86, 3.05, 45.04], [3.58, 8.67, 43.41], [4.31, 0.45, 43.71], [7.41, 0.46, 43.7], [0.3, 8.69, 43.41], [1.98, 1.78, 43.37], [5.82, 7.23, 43.07], [1.92, 7.25, 43.06], [5.85, 1.91, 43.32], [0.32, 5.99, 42.8], [7.43, 3.21, 42.81], [4.27, 3.17, 42.79], [3.54, 6.0, 42.8], [7.82, 10.14, 41.3], [3.89, 10.14, 41.31], [7.82, 4.59, 41.3], [3.89, 4.58, 41.3], [1.93, 0.38, 41.3], [5.86, 8.79, 41.3], [5.86, 5.45, 41.3], [1.93, 3.71, 41.31], [5.86, 0.91, 41.3], [1.93, 8.26, 41.3], [7.45, 3.19, 39.79], [0.34, 5.98, 39.79], [3.52, 5.98, 39.79], [4.26, 3.19, 39.78], [5.86, 7.36, 39.45], [1.93, 1.81, 39.45], [5.86, 1.8, 39.45], [1.93, 7.36, 39.45], [4.26, 0.42, 39.11], [3.52, 8.74, 39.11], [0.34, 8.74, 39.11], [7.45, 0.43, 39.11], [3.89, 4.59, 37.59], [7.82, 4.58, 37.59], [3.89, 10.14, 37.59], [7.82, 10.14, 37.59], [5.86, 5.94, 37.59], [1.93, 3.23, 37.59], [1.93, 11.01, 37.59], [5.86, 9.27, 37.6], [1.93, 6.47, 37.59], [5.86, 2.7, 37.59], [3.52, 8.74, 36.07], [4.27, 0.42, 36.08], [7.45, 0.42, 36.08], [0.34, 8.75, 36.07], [1.93, 1.8, 35.74], [5.86, 7.36, 35.74], [1.93, 7.36, 35.74], [5.86, 1.81, 35.74], [0.34, 5.98, 35.4], [7.45, 3.19, 35.4], [4.27, 3.19, 35.4], [3.52, 5.98, 35.4], [7.64, 10.38, 33.86], [3.76, 10.06, 33.96], [7.86, 4.52, 33.89], [3.88, 4.53, 33.89], [1.89, 0.41, 33.85], [5.81, 8.84, 33.94], [5.87, 5.45, 33.9], [1.94, 3.77, 33.97], [5.9, 1.0, 33.82], [2.03, 8.22, 33.88], [7.47, 3.2, 32.38], [0.35, 5.97, 32.39], [3.54, 5.97, 32.39], [4.26, 3.19, 32.38], [5.91, 7.19, 32.2], [1.99, 1.76, 31.75], [5.86, 1.94, 31.82], [1.95, 7.24, 32.08], [4.29, 0.53, 31.46], [3.6, 8.71, 31.77], [0.27, 8.7, 31.8], [7.44, 0.48, 31.54], [3.92, 4.63, 30.11], [7.83, 4.61, 30.1], [3.83, 9.99, 30.32], [0.06, 9.96, 30.33], [5.88, 6.14, 30.23], [1.95, 3.41, 30.26], [1.94, 10.81, 30.3], [5.87, 9.56, 30.01], [1.96, 6.51, 30.2], [5.88, 3.08, 30.15], [3.48, 8.73, 28.76], [0.42, 8.71, 28.78], [5.82, 7.65, 28.43], [1.94, 7.37, 28.35], [0.23, 6.0, 28.12], [3.72, 6.03, 28.12]], "relaxed_positions_A": [[1.98, 3.83, 6.7], [0.02, 10.51, 7.16], [1.98, 2.84, 8.33], [0.01, 2.86, 8.15], [1.97, 1.23, 9.31], [1.96, 4.08, 9.6], [0.04, 3.03, 11.02], [2.05, 0.15, 10.81], [7.85, 11.07, 10.95], [1.96, 4.17, 12.27], [1.96, 1.39, 12.27], [0.0, 0.0, 13.66], [1.96, 2.78, 13.66], [0.0, 2.78, 13.66], [1.96, 1.39, 15.04], [1.96, 4.17, 15.04], [0.0, 2.78, 16.43], [1.96, 0.0, 16.43], [0.0, 0.0, 16.43], [1.96, 4.17, 17.82], [1.96, 1.39, 17.82], [0.0, 0.0, 19.21], [1.96, 2.78, 19.21], [0.0, 2.78, 19.21], [1.98, 1.4, 20.67], [1.99, 4.16, 20.56], [7.79, 2.92, 21.96], [1.93, -0.0, 22.01], [0.02, 11.13, 22.13], [1.98, 4.08, 23.24], [1.97, 1.17, 23.65], [7.83, 0.17, 24.56], [1.94, 3.0, 24.69], [-0.0, 2.6, 24.74], [1.99, 3.99, 26.14], [1.98, 9.39, 6.7], [0.02, 4.95, 7.16], [1.98, 8.39, 8.33], [0.01, 8.41, 8.15], [1.97, 6.78, 9.31], [1.96, 9.64, 9.6], [0.04, 8.59, 11.02], [2.05, 5.71, 10.81], [7.85, 5.51, 10.95], [1.96, 9.73, 12.27], [1.96, 6.95, 12.27], [0.0, 5.56, 13.66], [1.96, 8.34, 13.66], [0.0, 8.34, 13.66], [1.96, 6.95, 15.04], [1.96, 9.73, 15.04], [0.0, 8.34, 16.43], [1.96, 5.56, 16.43], [0.0, 5.56, 16.43], [1.96, 9.73, 17.82], [1.96, 6.95, 17.82], [0.0, 5.56, 19.21], [1.96, 8.34, 19.21], [0.0, 8.34, 19.21], [1.99, 6.95, 20.59], [1.99, 9.76, 20.62], [7.76, 8.36, 22.07], [1.86, 5.58, 21.96], [0.03, 5.5, 21.87], [2.03, 9.69, 23.38], [2.0, 6.87, 23.35], [7.84, 5.56, 25.97], [1.87, 8.16, 24.63], [0.04, 8.41, 24.6], [1.98, 7.42, 26.3], [5.91, 3.83, 6.7], [3.95, 10.51, 7.16], [5.91, 2.84, 8.33], [3.94, 2.86, 8.15], [5.9, 1.23, 9.31], [5.89, 4.08, 9.6], [3.97, 3.03, 11.02], [5.98, 0.15, 10.81], [3.92, 11.07, 10.95], [5.89, 4.17, 12.27], [5.89, 1.39, 12.27], [3.93, 0.0, 13.66], [5.89, 2.78, 13.66], [3.93, 2.78, 13.66], [5.89, 1.39, 15.04], [5.89, 4.17, 15.04], [3.93, 2.78, 16.43], [5.89, 0.0, 16.43], [3.93, 0.0, 16.43], [5.89, 4.17, 17.82], [5.89, 1.39, 17.82], [3.93, 0.0, 19.21], [5.89, 2.78, 19.21], [3.93, 2.78, 19.21], [5.92, 1.39, 20.66], [5.93, 4.15, 20.56], [3.87, 2.92, 21.97], [5.86, 11.12, 22.01], [3.95, 0.03, 22.13], [5.91, 4.09, 23.24], [5.92, 1.2, 23.62], [3.92, 0.17, 24.56], [5.87, 3.03, 24.7], [3.94, 2.6, 24.72], [5.89, 4.04, 26.14], [5.91, 9.39, 6.7], [3.95, 4.95, 7.16], [5.91, 8.39, 8.33], [3.94, 8.41, 8.15], [5.9, 6.78, 9.31], [5.89, 9.64, 9.6], [3.97, 8.59, 11.02], [5.98, 5.71, 10.81], [3.92, 5.51, 10.95], [5.89, 9.73, 12.27], [5.89, 6.95, 12.27], [3.93, 5.56, 13.66], [5.89, 8.34, 13.66], [3.93, 8.34, 13.66], [5.89, 6.95, 15.04], [5.89, 9.73, 15.04], [3.93, 8.34, 16.43], [5.89, 5.56, 16.43], [3.93, 5.56, 16.43], [5.89, 9.73, 17.82], [5.89, 6.95, 17.82], [3.93, 5.56, 19.21], [5.89, 8.34, 19.21], [3.93, 8.34, 19.21], [5.92, 6.93, 20.57], [5.91, 9.76, 20.62], [3.81, 8.36, 22.06], [5.79, 5.58, 21.95], [3.95, 5.49, 21.86], [5.95, 9.71, 23.38], [5.93, 6.9, 23.29], [3.86, 5.54, 25.97], [5.79, 8.15, 24.59], [3.96, 8.4, 24.63], [5.97, 7.33, 26.19], [0.19, 6.15, 47.06], [3.52, 5.94, 47.09], [6.21, 7.53, 46.85], [2.0, 7.19, 46.75], [3.39, 8.73, 46.5], [0.39, 8.76, 46.52], [3.91, 4.62, 45.17], [7.8, 4.53, 45.06], [3.85, 9.9, 44.94], [0.09, 9.95, 44.9], [5.91, 6.15, 45.09], [1.95, 3.39, 44.95], [1.97, 10.76, 44.88], [5.9, 9.32, 45.15], [1.96, 6.49, 44.96], [5.88, 3.04, 45.06], [3.61, 8.66, 43.44], [4.34, 0.44, 43.74], [7.43, 0.45, 43.73], [0.32, 8.68, 43.43], [2.01, 1.77, 43.4], [5.85, 7.22, 43.1], [1.95, 7.24, 43.08], [5.87, 1.9, 43.34], [0.34, 5.98, 42.83], [7.46, 3.2, 42.84], [4.3, 3.16, 42.81], [3.57, 5.99, 42.83], [7.85, 10.13, 41.33], [3.92, 10.13, 41.33], [7.85, 4.58, 41.33], [3.92, 4.57, 41.33], [1.96, 0.37, 41.33], [5.88, 8.78, 41.33], [5.89, 5.44, 41.33], [1.96, 3.7, 41.34], [5.89, 0.9, 41.33], [1.95, 8.25, 41.33], [7.48, 3.18, 39.81], [0.37, 5.97, 39.81], [3.55, 5.97, 39.82], [4.29, 3.18, 39.81], [5.88, 7.35, 39.48], [1.96, 1.8, 39.48], [5.88, 1.79, 39.48], [1.96, 7.35, 39.48], [4.29, 0.41, 39.14], [3.55, 8.73, 39.14], [0.36, 8.73, 39.14], [7.48, 0.42, 39.14], [3.92, 4.58, 37.62], [7.85, 4.57, 37.62], [3.92, 10.13, 37.62], [7.85, 10.13, 37.62], [5.89, 5.93, 37.62], [1.96, 3.22, 37.62], [1.96, 11.0, 37.62], [5.88, 9.26, 37.63], [1.96, 6.46, 37.62], [5.88, 2.69, 37.62], [3.55, 8.73, 36.1], [4.3, 0.41, 36.1], [7.48, 0.41, 36.1], [0.36, 8.74, 36.1], [1.96, 1.8, 35.77], [5.89, 7.35, 35.76], [1.95, 7.35, 35.76], [5.89, 1.8, 35.77], [0.36, 5.97, 35.43], [7.48, 3.18, 35.43], [4.29, 3.18, 35.43], [3.55, 5.97, 35.43], [7.93, 10.11, 33.99], [4.04, 10.31, 33.93], [7.87, 4.52, 33.92], [3.89, 4.52, 33.92], [1.98, 0.4, 33.87], [5.92, 8.84, 33.96], [5.88, 5.44, 33.92], [1.95, 3.76, 33.99], [5.85, 0.97, 33.85], [1.89, 8.23, 33.91], [7.49, 3.17, 32.41], [0.36, 5.95, 32.4], [3.53, 5.95, 32.41], [4.27, 3.18, 32.4], [5.87, 7.19, 32.22], [1.92, 1.74, 31.78], [5.88, 1.93, 31.86], [1.95, 7.24, 32.12], [4.31, 0.47, 31.54], [3.62, 8.68, 31.83], [0.28, 8.69, 31.81], [7.45, 0.51, 31.47], [3.93, 4.6, 30.18], [7.82, 4.61, 30.17], [3.83, 9.95, 30.36], [0.05, 9.96, 30.35], [5.88, 6.13, 30.25], [1.94, 3.39, 30.27], [1.95, 10.78, 30.34], [5.87, 9.51, 30.05], [1.95, 6.53, 30.22], [5.87, 3.09, 30.18], [3.47, 8.74, 28.77], [0.42, 8.75, 28.76], [5.86, 7.62, 28.46], [1.94, 7.38, 28.38], [0.2, 6.02, 28.13], [3.71, 6.03, 28.14]], "largest_force_eV_per_A": 0.079}, "notes_on_the_results": {"warnings": ["PbTiO₃'s bare levels, and so the dipole, are those of its partly filled plane, and may be far from a real surface's. So may the line-up, where the crystals hardly bond.", "In the slab of La₂Hf₂O₇, the elements' potentials have shifted from the bulk's by amounts that differ by 0.40 eV, and their mean places its edges.", "La₂Hf₂O₇'s bare levels, and so the dipole, are those of its partly filled plane, and may be far from a real surface's. So may the line-up, where the crystals hardly bond.", "The joined cell has rearranged, moving an atom of O in PbTiO₃ by 2.4 Å, and another search could end elsewhere.", "Alone, the slab of PbTiO₃ has rearranged, moving an atom of O by 2.4 Å, much as in the joined cell. Its bare levels are that slab's, and the work is measured against it."]}, "run_times": ["structure search with the learned potential PET-MAD and D3 (250 atoms): 925 s on 16 vCPUs (Intel Xeon).", "r²SCAN+rVV10 potentials and edges of a bulk crystal in our DFT code, 2 runs (5 to 22 atoms): 7 to 9 s each on 16 vCPUs (AMD EPYC).", "HSE06 band edges of a bulk crystal in our DFT code (5 atoms): 5 s on 16 vCPUs (AMD EPYC).", "HSE06 band edges of a bulk crystal in our DFT code (22 atoms): 20 s on 60 vCPUs (AMD EPYC).", "r²SCAN+rVV10 relaxation of a slab in our DFT code, 3 runs (110 to 250 atoms): 123 to 954 s each on 16 vCPUs (AMD EPYC).", "r²SCAN+rVV10 single point of a slab in our DFT code, 3 runs (110 to 250 atoms): 94 to 369 s each on 16 vCPUs (AMD EPYC, Intel Xeon)."]}